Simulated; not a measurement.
{"material": "Pm-3m Sr₃SnO(111) on R-3m YOF(0001)", "family": "metals on semiconductors and insulators", "design": {"substrate": "YOF", "film": "Sr3SnO", "fit": 1}, "method": "One abrupt interface between two stoichiometric slabs in vacuum, at 0 K, with the film strained to the substrate. Indices are on the axes of each space group's standard setting. Each crystal was relaxed beforehand in r²SCAN+rVV10 in VASP. The learned potential PET-MAD ranked its faces and endings, and with D3 chose the arrangement, and but for magnetic metals and some other magnets set the film's thinning and inner displacements and each slab's far face, which DFT holds as they are. r²SCAN+rVV10 in our DFT code (PAW, 480 eV, dipole correction) relaxed up to 6 Å on each side of the interface, and the same atoms of each slab alone, for up to three pairs of endings. The values are those of the pair with the highest work of separation less the cost of its two cuts, which is the potential's less what the bare slabs gain in DFT. Band edges are those of the unstrained bulk crystals in HSE06, plus any spin–orbit shift from r²SCAN in VASP, lined up by the atoms' potentials in each slab's middle, and followed to the interface along any field there.", "check_against_measurements": {"summary": "The barriers were compared with published measurements on 249 pairs, whatever face was measured and with a pair's two barriers related by its measured gap, and were 0.45 eV off for electrons and 0.53 for holes (root mean square), with the largest misses on wide gaps. Their differences between two substrates under one metal beat predicting none, though for electrons only narrowly without the gaps of over 5 eV, but those between two metals on one substrate didn't: they were 0.44 eV off against 0.38, though 70% of those measured at 0.2 eV or more had the right sign. The works were compared with those of 62 pairs, mostly from liquid drops on ceramics or glass and then raised by 28% (the median by which the solid metals' calculated surface energies exceed their liquids' measured surface tensions), and were 0.76 J/m² too high on average, most of all on nitrides, SiC and diamond, and their differences were worse than predicting none (1.04 against 0.54 J/m²). The dipole is unchecked. Where two metals' barriers were calculated to differ by 0.65 eV or more, the measured difference was typically a third of that, so a ranking of metals is the calculation's, and may not hold in real contacts. The 25 electron barriers that were calculated at 0.6 eV or less, with 1.5 eV or more for holes, were 0.5 eV too low on average. About a fifth of the library was added after this comparison: most of its magnets, ordered alloys and semimetals, every crystal of over 24 atoms, and those with Pr, Nd or a noble gas. Eleven electron barriers with those metals, seven of them Cr's, were then 0.77 eV off, or 0.43 without Cr on BN, which was 2.2 eV too low. Three more were stopped unfinished.", "properties": {"electron barrier": {"bar": "missed, with an error in a change of substrate of 0.63 eV, against a bar of 0.40 and 1.31 for predicting no change", "least_change_taken_as_resolved": "0.65 eV"}, "hole barrier": {"bar": "missed, with an error in a change of substrate of 0.80 eV, against a bar of 0.40 and 1.71 for predicting no change", "least_change_taken_as_resolved": "0.8 eV"}}, "failed": {"a barrier's change between two metals on one substrate": "an error of 0.44 eV, against a bar of 0.40 and 0.38 for predicting no change", "work of separation": "an error in a change of 1.04 J/m², against a bar of 0.45 and 0.54 for predicting no change"}}, "known_limit": "Against measurements of liquid metals on crystals with a gap, this method's works of separation did worse than predicting no change. They are those of ideal, clean faces, and can be many times the measured ones, above all on diamond, SiC and nitrides. Our DFT code often warns that a k-mesh, which is shifted off Γ, lacks the crystal's symmetry. For 107 bulk crystals with that warning, the HSE06 gaps were within 0.1 eV of VASP's. Its effect on the slabs is untested.", "warnings": ["Nothing tests how far the two crystals would react in time, or whether this interface could be grown. Other faces, endings or oxygen contents can give very different values."], "caution": "Some of these results are doubtful; see the notes after them.", "substrate": {"formula": "YOF", "space_group": "R-3m", "lattice_lengths_A": [3.786, 3.786, 18.832], "face": "(0001)", "cells_in_the_ending": 1, "outer_planes_before_relaxing": "F, Y at 1.0 Å, O at 1.6 Å", "on_the_relaxed_bare_face": "each element's outermost atom lies at a depth of 0.0 Å for F, 1.1 Å for Y and 1.6 Å for O", "hse06_gap_eV": 6.66, "r2scan_rvv10_gap_without_spin_orbit_coupling_eV": 5.47, "spin_orbit_coupling_included": true, "bare_ionisation_energy_eV": 7.53, "bare_electron_affinity_eV": 0.87}, "film": {"formula": "Sr3SnO", "space_group": "Pm-3m", "lattice_lengths_A": [5.131, 5.131, 5.131], "face": "(111)", "cells_in_the_ending": 1, "outer_planes_before_relaxing": "Sr₃Sn, O at 1.5 Å, Sr₃Sn at 3.0 Å", "on_the_relaxed_bare_face": "each element's outermost atom lies at a depth of 0.0 Å for Sr, 0.0 Å for Sn and 1.2 Å for O", "note": "The lattice lengths are the unstrained crystal's, and the bare levels the strained film's.", "bare_work_function_eV": 2.88}, "fit": "1 cell of Sr₃SnO(111) on 4 of YOF(0001), with [1-10] along [1-210], in 49.7 Å² and 92 atoms; the film is strained by +4.3% and +4.3% in the plane and −1.8% along its normal", "values": {"electron_barrier_eV": 1.12, "hole_barrier_eV": 5.54, "work_of_separation_J_per_m2": 1.03, "shortest_distance_across_A": 2.4, "interface_dipole_eV": 0.89}, "standard_errors": {"electron_barrier_eV": 0.11, "hole_barrier_eV": 0.11, "interface_dipole_eV": 0.11}, "definitions": {"electron_barrier_eV": "The substrate's conduction edge less the Fermi level.", "hole_barrier_eV": "The Fermi level less the substrate's valence edge.", "work_of_separation_J_per_m2": "The energy to part the interface into two relaxed slabs, with the film still strained.", "shortest_distance_across_A": "The shortest distance between an atom of the substrate and one of the film.", "interface_dipole_eV": "How far joining raises the film's levels against the substrate's, from where a common vacuum level puts them.", "standard_errors": "Rough allowances for tied endings, a field in a slab, charge in r²SCAN's bands or a semimetal's gap on the k-mesh. They aren't statistical, and leave out the method's own error."}, "search": ["the learned potential PET-MAD, with D3's dispersion, relaxed 32 placings of 2 pairs of endings, and has a work of separation of 1.40 J/m² for this one", "YOF ends, before relaxing and in one cell of its face, in F, Y at 1.0 Å, O at 1.6 Å", "Sr₃SnO ends, before relaxing and in one cell of its face, in Sr₃Sn, O at 1.5 Å, Sr₃Sn at 3.0 Å"], "other_endings": ["in the same DFT with Sr₃SnO ending in O, Sr₃Sn at 1.5 Å, O at 3.0 Å, which ranks 0.04 J/m² behind: electron barrier 2.85 eV, hole barrier 3.81 eV, dipole −0.21 eV and work of separation 1.01 J/m², with a bare work function of 3.51 eV for Sr₃SnO and O–Y nearest across (its joined cell's furthest atom, of F, moved 0.42 Å)"], "bonding": "shortest distance across 2.40 Å (Sr–F, the film's atom first); contacts within 1.17 times their covalent radii and 0.7 Å of both atoms' shortest: Sr–F 16.1 per nm² at 2.40–2.58 Å, Sn–Y 6.0 per nm² at 3.51–3.56 Å", "structure": {"cell_A": [[7.572, 0.0, 0.0], [-3.786, 6.558, 0.0], [0.0, 0.0, 43.2]], "symbols": "F Y O O Y F F Y O O Y F F Y O O Y F F Y O O Y F F Y O O Y F F Y O O Y F F Y O O Y F F Y O O Y F F Y O O Y F F Y O O Y F F Y O O Y F F Y O O Y F O Sr Sr Sr Sn O Sr Sr Sr Sn O Sr Sr Sr Sn O Sr Sr Sr Sn", "substrate_atoms": 72, "positions_from_the_learned_potential_A": [[1.9, 1.1, 6.82], [0.0, 2.19, 7.88], [0.0, 0.0, 8.45], [0.0, 2.19, 10.14], [5.68, 3.28, 10.7], [1.89, 1.09, 11.76], [1.89, 3.28, 13.12], [1.89, 1.09, 14.16], [0.0, 2.19, 14.72], [1.89, 1.09, 16.44], [0.0, 2.19, 16.99], [0.0, 0.0, 18.04], [0.0, 2.22, 19.45], [5.67, 3.28, 20.43], [1.89, 1.09, 20.99], [1.96, 3.28, 22.81], [1.84, 1.06, 23.2], [0.01, 2.18, 24.27], [0.0, 4.38, 6.82], [-1.89, 5.46, 7.88], [-1.89, 3.28, 8.45], [-1.89, 5.47, 10.14], [7.57, 0.0, 10.7], [0.0, 4.37, 11.76], [-0.0, 6.56, 13.12], [0.0, 4.37, 14.16], [-1.89, 5.46, 14.72], [-0.0, 4.37, 16.44], [-1.89, 5.46, 16.99], [-1.89, 3.28, 18.04], [-1.87, 5.45, 19.45], [7.57, 0.0, 20.37], [-0.0, 4.37, 21.1], [3.82, 0.06, 22.81], [-0.03, 4.36, 23.3], [-1.9, 5.48, 24.27], [5.68, 1.1, 6.82], [3.79, 2.19, 7.88], [3.79, 0.0, 8.45], [3.79, 2.19, 10.14], [1.89, 3.28, 10.7], [5.68, 1.09, 11.76], [5.68, 3.28, 13.12], [5.68, 1.09, 14.16], [3.79, 2.19, 14.72], [5.68, 1.09, 16.44], [3.79, 2.19, 16.99], [3.79, 0.0, 18.04], [3.79, 2.19, 19.46], [1.9, 3.29, 20.43], [5.69, 1.09, 21.0], [5.6, 3.23, 22.78], [5.74, 1.07, 23.25], [2.25, 1.3, 25.43], [3.79, 4.38, 6.82], [1.89, 5.46, 7.88], [1.89, 3.28, 8.45], [1.89, 5.47, 10.14], [3.79, 0.0, 10.7], [3.79, 4.37, 11.76], [3.79, 6.56, 13.12], [3.79, 4.37, 14.16], [1.89, 5.46, 14.72], [3.79, 4.37, 16.44], [1.89, 5.46, 16.99], [1.89, 3.28, 18.04], [1.87, 5.45, 19.44], [3.79, 0.01, 20.43], [3.78, 4.39, 21.0], [3.76, 6.54, 22.69], [3.79, 4.44, 23.25], [-1.84, 3.31, 25.81], [1.94, 1.13, 36.38], [3.78, 2.16, 35.66], [0.12, 2.2, 35.66], [-1.87, 5.58, 35.66], [1.94, 5.5, 35.36], [-1.85, 3.31, 34.06], [0.04, 4.41, 32.67], [3.84, 4.4, 32.66], [5.73, 1.14, 32.67], [1.94, 1.13, 32.48], [1.92, 5.49, 31.04], [7.56, 0.02, 29.63], [-0.03, 6.56, 29.75], [1.9, 3.29, 29.74], [-1.81, 3.33, 29.68], [1.95, 1.13, 28.26], [3.93, 2.23, 26.92], [0.21, 2.26, 26.68], [-1.78, 5.61, 26.69], [1.99, 5.51, 26.33]], "relaxed_positions_A": [[1.9, 1.1, 6.82], [0.0, 2.19, 7.88], [0.0, 0.0, 8.45], [0.0, 2.19, 10.14], [5.68, 3.28, 10.7], [1.89, 1.09, 11.76], [1.89, 3.28, 13.12], [1.89, 1.09, 14.16], [0.0, 2.19, 14.72], [1.89, 1.09, 16.44], [0.0, 2.19, 16.99], [0.0, 0.0, 18.04], [0.0, 2.22, 19.4], [5.67, 3.28, 20.47], [1.89, 1.09, 20.98], [1.96, 3.28, 22.75], [1.85, 1.07, 23.23], [0.02, 2.19, 24.22], [0.0, 4.38, 6.82], [-1.89, 5.46, 7.88], [-1.89, 3.28, 8.45], [-1.89, 5.47, 10.14], [7.57, 0.0, 10.7], [0.0, 4.37, 11.76], [0.0, 6.56, 13.12], [0.0, 4.37, 14.16], [-1.89, 5.46, 14.72], [0.0, 4.37, 16.44], [-1.89, 5.46, 16.99], [-1.89, 3.28, 18.04], [-1.87, 5.45, 19.4], [7.57, 0.0, 20.4], [-0.0, 4.37, 21.08], [3.82, 0.06, 22.75], [-0.01, 4.37, 23.34], [-1.88, 5.48, 24.22], [5.68, 1.1, 6.82], [3.79, 2.19, 7.88], [3.79, 0.0, 8.45], [3.79, 2.19, 10.14], [1.89, 3.28, 10.7], [5.68, 1.09, 11.76], [5.68, 3.28, 13.12], [5.68, 1.09, 14.16], [3.79, 2.19, 14.72], [5.68, 1.09, 16.44], [3.79, 2.19, 16.99], [3.79, 0.0, 18.04], [3.79, 2.19, 19.41], [1.9, 3.29, 20.47], [5.7, 1.09, 20.98], [5.6, 3.23, 22.75], [5.74, 1.07, 23.29], [2.18, 1.26, 25.44], [3.79, 4.38, 6.82], [1.89, 5.46, 7.88], [1.89, 3.28, 8.45], [1.89, 5.47, 10.14], [3.79, 0.0, 10.7], [3.79, 4.37, 11.76], [3.79, 6.56, 13.12], [3.79, 4.37, 14.16], [1.89, 5.46, 14.72], [3.79, 4.37, 16.44], [1.89, 5.46, 16.99], [1.89, 3.28, 18.04], [1.87, 5.45, 19.4], [3.8, 0.01, 20.47], [3.79, 4.39, 20.98], [3.76, 6.55, 22.67], [3.8, 4.44, 23.29], [-1.88, 3.29, 25.72], [1.93, 1.12, 36.41], [3.77, 2.15, 35.68], [0.11, 2.19, 35.68], [-1.87, 5.57, 35.69], [1.93, 5.49, 35.39], [-1.86, 3.3, 34.09], [0.03, 4.4, 32.69], [3.83, 4.39, 32.69], [5.73, 1.13, 32.69], [1.93, 1.12, 32.51], [1.92, 5.49, 31.0], [7.6, 0.02, 29.72], [-0.02, 6.57, 29.79], [1.9, 3.26, 29.79], [-1.82, 3.32, 29.6], [1.94, 1.12, 28.24], [3.89, 2.23, 26.89], [0.16, 2.24, 26.7], [-1.79, 5.58, 26.7], [1.95, 5.5, 26.08]], "largest_force_eV_per_A": 0.075}, "notes_on_the_results": {"warnings": ["Sr₃SnO has few states at its Fermi level, which its faces, strain or doping can therefore move, and it's calculated without spin–orbit coupling. On this k-mesh its slab shows a gap of 0.21 eV, within which that level is unsure, and the standard errors allow half of it.", "The joined cell has rearranged, moving an atom of F in YOF by 4.6 Å, and another search could end elsewhere.", "The crystals have begun to react or mix, and the values include that. These atoms have lost at least half of their shortest bonds to their own crystal, and are bonded to the other: 2 F of YOF (from Y to Sr)."]}, "run_times": ["structure search with the learned potential PET-MAD and D3 (92 atoms): 264 s on 16 vCPUs (AMD EPYC).", "r²SCAN+rVV10 potentials and edges of a bulk crystal in our DFT code (6 atoms): 11 s on 16 vCPUs (AMD EPYC).", "HSE06 band edges of a bulk crystal in our DFT code (6 atoms): 9 s on 16 vCPUs (AMD EPYC).", "r²SCAN+rVV10 relaxation of a slab in our DFT code, 5 runs (20 to 92 atoms): 25 to 596 s each on 16 vCPUs (AMD EPYC).", "r²SCAN+rVV10 single point of a slab in our DFT code, 3 runs (72 to 92 atoms): 90 to 352 s each on 60 vCPUs (Intel Xeon).", "r²SCAN+rVV10 single point of a slab in our DFT code, 2 runs (20 atoms): 43 to 129 s each on 16 vCPUs (AMD EPYC, Intel Xeon)."]}